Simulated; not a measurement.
{"formula": "RaHgF4", "space_group": "C2/c", "property": "effective masses", "method": {"name": "r²SCAN without spin–orbit coupling or phonons, as the bare bands' conductivity masses, averaged over each edge's carriers at 300 K", "program": "The DFT code and BoltzTraP2 26.3.1"}, "notes": ["A carrier's mass is the harmonic mean over directions.", "The distance to the next band is the least at one k-point, among the states within 0.1 eV of the edge.", "Spin–orbit coupling on its heavy atoms can change the masses markedly.", "Coordinates of k are in the reciprocal axes of the conventional cell.", "The remaining notes are on the crystal's structure and ground state.", "Nearly all the compounds of Ra from which the hull is built are copies of like elements' compounds, so a missing competing phase is likelier than usual.", "The gap of a halide in r²SCAN is typically 25 to 35% too narrow, by our tests.", "With spin–orbit coupling a gap in r²SCAN is usually too narrow, so it needn't be nearer the real one than the gap without."], "caution": "Some of these results are doubtful; see the notes after them.", "values": {"electron_mass_mₑ": 0.61, "electron_masses_by_direction_mₑ": {"at 6° from a": 0.54, "along b": 0.61, "at 6° from the normal to the ab plane": 0.68}, "electron_density_of_states_mass_mₑ": 0.6, "effective_density_of_conduction_states_at_300_K_per_cm3": 1.2e+19, "conduction_bottom_at": "Γ", "distance_to_the_next_conduction_band_eV": 1.82, "hole_mass_mₑ": 4.8, "hole_masses_by_direction_mₑ": {"along b": 3.7, "at 15° from c": 4.3, "at 15° from the normal to the bc plane": 7.8}, "hole_density_of_states_mass_mₑ": 7.2, "effective_density_of_valence_states_at_300_K_per_cm3": 4.9e+20, "valence_top_at": "near k = (0.73, 0, −0.14)", "distance_to_the_next_valence_band_eV": 0.1}, "structure": {"cell": {"a": 12.828, "b": 6.213, "c": 6.31, "beta": 114.18}, "sites": [["Ra", "4e", 0, 0.2289, 0.25], ["Hg", "4c", 0.25, 0.25, 0], ["F", "8f", 0.1088, 0.4211, -0.0004], ["F", "8f", 0.1473, 0.0336, 0.6481]], "relaxed_in": "r²SCAN", "starting_structure": "a guess, made by putting other elements into another crystal's structure, with its cell estimated from like compounds, by learned potentials and a fit to DFT's volumes"}, "ground_state": {"method": "r²SCAN", "program": "dft", "energy_above_hull_meV_per_atom": 24, "magnetic_order": "none"}, "notes_on_the_results": {"notes": ["The remaining notes are on the crystal's structure and ground state.", "The crystal's relaxation moved far from the starting structure.", "Another structure of this formula, one built by analogy with a form of BaZnF₄, in space group Cmc2_1, lies 16 meV per atom below the crystal."], "on_the_method": {"known_error": "We have no test on bands as narrow as its holes', whose masses depend strongly on the functional, and whose real carriers often hop as small polarons, while in our tests the electrons' masses of 12 semiconductors were 8% off HSE06's."}}, "run_times": {"this_property": ["r²SCAN single point with band energies, 5 runs (12 atoms, 48 k-points): from 5 s (bands at 72 k-points) to 31 s (bands at 297 k-points) on 16 vCPUs, summing to 83 s.", "r²SCAN single point with band energies (12 atoms, 48 k-points, bands at 1 k-point): 9 s on 4 vCPUs (AMD EPYC).", "BoltzTraP2, band interpolation and Boltzmann transport (12 atoms, 3 bands, 524 irreducible k-points): 4 s on 4 vCPUs (AMD EPYC).", "Together these used 23 vCPU-minutes."]}}